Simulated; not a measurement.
{"formula": "RhPtAl", "space_group": "Pnma", "property": "magnetic ground state among collinear orders", "method": {"name": "r²SCAN", "program": "dft", "known_error": "On metals with no moment on V to Ni or in an f shell in our tests, it told rightly whether a magnet has a net moment or is an antiferromagnet in 4 of 7, gave moments to 7 of 18 that have no magnetic order, and made weak magnets' moments several times too large. Its competing phases and elements may have used any of our builds. Put on one zero, their energies agreed within 0.13 meV per atom in nine of ten, but about one magnetic run in fifty ended in another state."}, "notes": ["The moments are spins alone, and a site's is that within a sphere whose radius is about 0.4 of its atom's shortest bond.", "The values with spin–orbit coupling rest on a further run, with no atom moved and the spins started along c. All the others leave it out."], "caution": "Some of these results are doubtful; see the notes after them.", "values": {"magnetic_order": "ferromagnetic", "kind_of_order_is_decided_in_this_method": true, "net_moment_μB_per_formula_unit": 0.25, "magnetisation_T": 0.07, "site_moments_μB": {"Rh": 0.21, "Pt": 0.07}, "spin_polarisation_at_fermi_level_percent": -3, "with_spin_orbit": {"sizes_of_spin_moments_μB": {"Rh": 0.15}, "net_spin_moment_μB_per_formula_unit": 0.19}, "without_it_on_the_same_k_points": {"sizes_of_spin_moments_μB": {"Rh": 0.22}, "net_spin_moment_μB_per_formula_unit": 0.26}, "list_of_orders": [{"order": "parallel spins", "energy_meV_per_magnetic_atom": 0}, {"order": "no moments", "energy_meV_per_magnetic_atom": 3.8}]}, "structure": {"cell": {"a": 5.332, "b": 4.051, "c": 7.79}, "sites": [["Rh", "4c", 0.0407, 0.25, 0.2185], ["Pt", "4c", 0.1691, 0.25, 0.5675], ["Al", "4c", 0.1837, 0.25, 0.8974]], "relaxed_in": "r²SCAN", "starting_structure": "a guess, made by putting other elements into another crystal's structure, and relaxing or resizing it with learned potentials"}, "ground_state": {"method": "r²SCAN", "program": "dft", "energy_above_hull_meV_per_atom": 9}, "notes_on_the_results": {"notes": ["By their coarse meshes of k-points, the list's energies can be several meV off.", "The polarisation is averaged over about 0.1 eV, and is negative since it favours the minority spin.", "DFT often gives a metal weak moments that the real one lacks, so this one's may not be real.", "This is the lowest state found from 12 collinear starts. The list's distances and energies, per Rh, are from rougher runs with fewer k-points, on the structure relaxed from parallel spins. With the two compared states relaxed and with the full k-points, the best other state lies 4.1 meV per Rh higher."]}}